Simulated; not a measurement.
{"material": "amorphous Ge₁₈Si₇Se₇₅", "family": "chalcogenide glasses", "design": {"Ge": 18, "As": 0, "Sb": 0, "Si": 7, "Ga": 0, "chalcogens": {"Se": 100}}, "nominal_atomic_percent": {"Ge": 18, "Si": 7, "Se": 75.0}, "method": "One small cell of this glass, which a learned potential quenched from the melt. r²SCAN-D3 in the DFT code relaxed the atoms without spin, in a cell whose volume the potential had set, and HSE06 was run on the result. A gap lies between a cell's highest filled and lowest empty levels at Γ. The gap without tail states leaves about four orbitals per hundred atoms out of each band. The formation energy is from the elements' crystals, with no correction. The quench is many orders of magnitude faster than any real melt's, and the glass has no hydrogen or pores, so a deposited film may be denser or lighter. This composition may crystallise or unmix when it is really melted. In tests r²SCAN-D3 lowered the potential's resting cells by 20 to 75 meV/atom, so the potential's structures are approximate.", "check_against_measurements": "None of these values has been checked against measurements.", "atoms_in_the_cell": {"Ge": 15, "Se": 60, "Si": 5}, "shows_crystalline_order": false, "formation_energy_ev_per_atom": -0.16, "r2scan_gap_ev": 1.242, "r2scan_gap_without_tail_states_ev": 1.845, "hse06_gap_ev": 1.811, "hse06_gap_without_tail_states_ev": 2.461, "relaxation": {"converged": true, "steps": 29, "energy_change_ev": -2.156, "largest_force_left_ev_per_angstrom": 0.061}, "structure_from_the_learned_potential": {"cubic_cell_side_angstrom": 13.839, "positions_angstrom": {"Ge": [[7.55, 4.496, 4.552], [1.554, 8.483, 7.361], [12.598, 13.419, 0.538], [7.852, 6.946, 10.192], [2.129, 6.174, 6.961], [9.745, 4.651, 9.217], [2.327, 8.137, 1.033], [11.312, 4.266, 12.701], [6.424, 11.779, 5.009], [2.183, 6.754, 11.634], [4.258, 1.077, 10.704], [0.613, 7.777, 4.308], [7.722, 7.989, 3.763], [9.231, 8.609, 13.164], [4.03, 8.135, 4.073]], "Se": [[4.6, 12.892, 5.99], [6.882, 12.71, 2.895], [1.938, 12.196, 11.002], [10.316, 3.939, 6.993], [6.184, 0.884, 12.082], [4.512, 6.306, 7.104], [8.717, 2.761, 3.383], [12.914, 0.999, 12.495], [2.093, 9.53, 5.207], [8.79, 6.418, 5.207], [11.099, 3.244, 10.576], [9.289, 4.056, 0.097], [0.402, 6.414, 10.053], [9.799, 1.669, 7.204], [6.149, 9.323, 5.156], [3.242, 2.143, 7.31], [1.771, 5.109, 13.3], [11.705, 0.755, 8.319], [0.4, 13.648, 2.229], [2.768, 1.708, 12.429], [5.626, 5.164, 3.321], [6.754, 6.772, 1.958], [3.182, 13.101, 4.002], [0.777, 12.634, 7.574], [10.136, 9.683, 11.221], [6.637, 3.242, 6.37], [7.405, 4.667, 9.657], [0.202, 13.252, 9.781], [10.679, 0.164, 1.779], [10.261, 4.079, 2.244], [13.023, 2.959, 13.79], [8.285, 10.153, 0.891], [1.28, 4.726, 8.642], [0.361, 1.929, 5.677], [10.115, 6.983, 9.449], [4.377, 6.271, 10.81], [1.505, 5.596, 4.732], [12.451, 2.535, 4.148], [10.631, 11.777, 12.163], [11.839, 12.809, 5.052], [12.388, 8.062, 5.501], [4.063, 12.522, 0.485], [4.66, 2.756, 9.087], [4.477, 3.006, 5.458], [6.623, 8.615, 9.015], [13.076, 9.024, 7.534], [12.47, 11.221, 13.511], [6.481, 13.228, 7.993], [3.812, 12.808, 9.701], [3.091, 9.402, 8.948], [9.368, 9.472, 2.86], [8.117, 12.38, 6.57], [12.078, 6.541, 12.572], [3.303, 5.96, 1.039], [4.931, 1.852, 1.766], [7.451, 7.188, 12.517], [1.991, 8.892, 12.631], [3.859, 9.569, 2.076], [10.899, 7.455, 0.553], [0.142, 8.131, 2.022]], "Si": [[4.498, 0.809, 13.622], [4.789, 13.498, 2.415], [4.553, 7.633, 8.974], [13.061, 0.143, 6.567], [12.326, 0.396, 3.336]]}}, "structure_relaxed_by_dft": {"cubic_cell_side_angstrom": 13.839, "positions_angstrom": {"Ge": [[7.752, 4.65, 4.716], [1.502, 8.503, 7.152], [12.654, 13.436, 0.833], [7.748, 6.854, 10.231], [1.932, 6.119, 6.761], [9.839, 4.62, 9.579], [2.378, 8.234, 0.815], [11.14, 4.288, 12.99], [6.535, 11.938, 4.957], [2.062, 6.697, 11.488], [4.563, 1.07, 10.236], [0.631, 7.767, 4.076], [7.662, 8.153, 3.817], [9.125, 8.773, 13.175], [4.173, 8.172, 3.685]], "Se": [[4.593, 12.701, 5.986], [7.291, 12.931, 2.986], [1.837, 12.578, 11.117], [10.366, 3.817, 7.405], [6.685, 0.728, 11.31], [4.295, 6.223, 6.871], [9.347, 3.243, 3.67], [13.25, 1.318, 13.139], [2.082, 9.464, 4.984], [8.716, 6.726, 5.378], [11.331, 3.283, 10.86], [8.967, 4.34, 0.094], [0.273, 6.553, 9.88], [9.311, 1.715, 7.501], [5.981, 9.447, 4.985], [3.53, 2.288, 6.646], [1.74, 5.164, 13.268], [10.831, 0.264, 8.632], [0.236, 13.221, 2.709], [3.502, 1.965, 12.156], [5.81, 5.001, 3.405], [6.546, 6.892, 2.128], [3.735, 0.043, 3.682], [13.566, 11.974, 8.363], [10.304, 9.83, 11.345], [6.93, 3.527, 6.625], [7.559, 4.469, 10.242], [0.03, 13.607, 10.131], [10.628, 0.039, 1.985], [9.892, 4.989, 2.153], [12.722, 3.203, 0.597], [8.109, 10.266, 0.919], [0.849, 4.802, 8.441], [0.015, 1.077, 6.268], [10.021, 7.009, 9.538], [4.223, 6.17, 10.633], [1.531, 5.587, 4.484], [12.324, 2.05, 4.738], [10.842, 11.937, 12.117], [11.372, 12.341, 5.291], [12.47, 7.768, 5.419], [4.723, 12.696, 0.183], [4.323, 2.939, 8.7], [5.502, 2.238, 5.218], [6.6, 8.212, 8.636], [13.057, 9.228, 7.187], [12.777, 11.44, 13.427], [6.017, 11.83, 8.031], [3.597, 12.832, 9.557], [3.042, 9.318, 8.753], [9.296, 9.605, 2.837], [8.02, 12.107, 6.768], [11.927, 6.544, 12.759], [3.47, 6.11, 0.696], [6.018, 1.932, 1.159], [7.18, 7.681, 12.384], [1.869, 8.888, 12.417], [3.757, 9.799, 1.857], [10.77, 7.619, 0.648], [0.176, 8.057, 1.805]], "Si": [[5.276, 0.889, 13.119], [5.329, 13.785, 2.119], [4.45, 7.475, 8.772], [12.334, 13.4, 7.066], [12.121, 0.011, 3.715]]}}, "run_times": ["a learned potential's quench at 0.5 K/ps in LAMMPS, 4 melts to a run, 4 runs (400 atoms): 3,760 to 5,550 s each on 4 vCPUs (AMD EPYC, Intel Xeon).", "a learned potential's quench of 6 small cells in LAMMPS (80 atoms): 208 s on 4 vCPUs (AMD EPYC).", "r²SCAN-D3 relaxation, 6 runs (80 atoms): 110 to 383 s each on 16 vCPUs (AMD EPYC, Intel Xeon).", "r²SCAN-D3 single point, 6 runs (80 atoms): 10 to 39 s each on 16 vCPUs (AMD EPYC, Intel Xeon).", "HSE06 single point, 6 runs (80 atoms): 34 to 50 s each on 16 vCPUs (AMD EPYC, Intel Xeon)."]}